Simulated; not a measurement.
{"formula": "LaAu2GaSi", "space_group": "P4/nmm", "property": "orbital make-up of the electronic states", "method": {"name": "r²SCAN, with Löwdin's projections of the states", "program": "our DFT code", "known_error": "In our tests on 61 crystals, our DFT code and VASP agreed within 0.05 eV on a centre and 1 point on a share nine times in ten, but another choice of orbitals often changes a share by 10 to 60% of itself, and typically moves a centre by 0.1 eV, or by 0.3 for an early metal's d and 0.7 for a metal's p."}, "notes": ["Our DFT code projects the states on free atoms' orbitals, made orthogonal by Löwdin's method, and our own script averages over energy, so counts and shares are approximate.", "A shell's centre is the mean energy of the middle 80% of its filled states, over all its element's atoms, and its marks are the means around their 10% and 90% points. Its count includes its share of the bonds, so a formally empty shell has one too.", "Energies are from the Fermi level, and states are counted down to −12 eV, or −17 for La 5d, Ga 4s, Ga 4p and Si 3p. A shell may have gaps between its marks, so its centre is a mean and needn't be a level. Weight in a distant band can pull a mark far out, and the centre too.", "Densities of states are of both spins, and are converged to about 5%, except beside narrow peaks and in dips. Those at the Fermi level are averaged over about 0.1 eV, so beside a steep edge they take in its tail.", "The rest of the states lies in shells that aren't named, such as most elements' outer s, or in no orbital, as between the atoms. Most metals' empty p shells aren't projected on, so their neighbours' counts and shares take in part of that weight.", "The d shell of La is wide enough to take in part of the neighbours' states, so its weight in the filled states and at the Fermi level can be too high.", "The f shell of La is empty in the free atom, so its count is mixed in from other states, and its weight in the filled states and at the Fermi level depends much on the projection.", "These states are calculated without spin–orbit coupling, which would split Au 5d."], "structure": {"origin_choice": 2, "cell": {"a": 4.384, "c": 10.486}, "sites": [["La", "2c", 0.25, 0.25, 0.2444], ["Au", "2a", 0.75, 0.25, 0], ["Au", "2c", 0.25, 0.25, 0.6358], ["Ga", "2b", 0.75, 0.25, 0.5], ["Si", "2c", 0.25, 0.25, 0.8686]], "relaxed_in": "r²SCAN", "starting_structure": "a guess, made by putting other elements into a known structure and scaling its cell"}, "values": {"filled_shells": {"La 5d": {"electrons_per_atom": 2.2, "centre_eV": -2.66, "lower_mark_eV": -7.6, "upper_mark_eV": -0.4}, "La 4f": {"electrons_per_atom": 0.2, "centre_eV": -2.06, "lower_mark_eV": -6.0, "upper_mark_eV": -0.2}, "Au 5d": {"electrons_per_atom": 9.5, "centre_eV": -5.46, "lower_mark_eV": -6.7, "upper_mark_eV": -3.8}, "Ga 4s": {"electrons_per_atom": 1.2, "centre_eV": -6.55, "lower_mark_eV": -9.4, "upper_mark_eV": -2.0}, "Ga 4p": {"electrons_per_atom": 2.3, "centre_eV": -3.24, "lower_mark_eV": -7.6, "upper_mark_eV": -0.6}, "Si 3p": {"electrons_per_atom": 3.0, "centre_eV": -3.53, "lower_mark_eV": -6.7, "upper_mark_eV": -0.7}}, "states_at_the_fermi_level_per_eV_per_atom": 0.35, "mean_states_per_eV_per_atom_in_ranges_from_the_fermi_level": {"−1.5 to 0 eV": 0.5, "−0.3 to 0 eV": 0.36, "0 to 0.3 eV": 0.33, "0 to 1.5 eV": 0.29}, "shares_at_the_fermi_level_percent": {"La 5d": 33, "Si 3p": 18, "Ga 4p": 16, "Au 5d": 11, "La 4f": 6, "Ga 4s": 3, "the rest": 13}, "states_at_the_fermi_level_per_eV_per_atom_of_its_element": {"La 5d": 0.58, "La 4f": 0.1, "Au 5d": 0.093, "Ga 4s": 0.053, "Ga 4p": 0.28, "Si 3p": 0.32}}, "ground_state": {"method": "r²SCAN", "program": "our DFT code", "energy_above_hull_meV_per_atom": 0, "magnetic_order": "none"}, "notes_on_the_results": {"notes": ["Within 1.5 eV of the Fermi level the density of states, per eV and atom and averaged over about 0.1 eV, is highest (0.67) at −0.95 eV. It stays above half of that from −2.68 to +0.13 eV, which reaches beyond those 1.5 eV. Within 1.5 eV of the Fermi level it is lowest (0.23) at +1.00 eV."]}, "run_times": {"this_property": ["Our DFT code, r²SCAN single point with density of states (10 atoms, 256 k-points, 1,575-point k-mesh for the density of states): 18 s on 16 vCPUs (AMD EPYC)."]}}